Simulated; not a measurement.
{"property": "how strain changes a point defect's energies", "host": "wurtzite AlN", "formula": "AlN", "defect": "Hf on a site of Al paired with Sc on a site of Al", "symbol": "Hf_Al–Sc_Al", "method": "Plane-wave PAW DFT, in a supercell of 300 sites with one k-point at Γ, Gaussian smearing of 0.01 eV and no symmetry, at 0 K and without vibrations, dispersion or spin–orbit coupling. Each charge starts from its own lowest site, structure and spin, which a search of many sites, rebonded shapes and random moves had found in r²SCAN and HSE06, without strain and with an older build. HSE06 relaxed the atoms to 0.005 eV/Å without strain, and to 0.01 at each strain of the series. DD-r²SCAN and r²SCAN each moved the atoms again, without strain. Each method has its own lattice and elastic constants, and its cutoff's middle is 510 eV in HSE06, 570 eV in DD-r²SCAN and 570 eV in r²SCAN. DD-r²SCAN is a dielectric-dependent global hybrid on r²SCAN, whose 23.6% of exact exchange is the inverse of r²SCAN's optical permittivity. G₀W₀ gives only the slope of the host's gap, on r²SCAN's orbitals and lattice and among 6×6×2 k-points, and warned that its gap or screening isn't converged. Each relaxed cell was searched for lower electronic states, with an open shell's net spin held. A strained one starts from the unstrained structure and magnetic order, so another form may come lower under strain. Dipoles come from the stress less the perfect supercell's, averaged over the defect's own symmetry. Charged formation energies have Kumagai and Oba's correction, with r²SCAN's static permittivity and its slope in the strain. Their dipoles take the band edge's own slope, in place of the program's estimated offset.", "known_error": "Against measurements, and as a share of their mean size, HSE06 missed the volumes of 12 dopants in Si, Ge, GaAs and diamond by 20% on average, the pressure shifts of 16 levels in Si, Ge, GaAs and InP by 19%, and the traceless dipoles of 6 defects in Si and diamond by 26%, with every clear sign right. Most of those levels' shifts are largely the band's own. No other host was checked, and so no oxide or nitride.", "definitions": "Strain and stress are positive in tension. The conventional cell's a lies along x and its b in the plane of x and y, and tensors are listed as xx, yy, zz, yz, xz and xy. The elastic dipole is minus the formation energy's slope in the strain, with the atoms' chemical potentials fixed. The relaxation volume is that energy's slope in the pressure, where 1 Å³ is 6.24 meV/GPa. It's the crystal's change of volume at a fixed number of sites. An atom's listed neighbours are only its nearest, and may leave out bonds that are over about a tenth longer. A charged defect's values depend on where its electrons go, and have the Fermi level tied to the valence band's top unless they name the conduction band. Where a strain splits either edge, dipoles and slopes take its mean, while the series takes the highest valence state and the lowest conduction one. Under biaxial strain the crystal is a film on the named plane with a free face, and under uniaxial stress a bar along the named direction with free sides, both by linear elasticity. Slopes are for the printed orientation under each equivalent plane or direction. The series takes at each sign the one that lowers the energy most, as if the defect could turn. Each charge is oriented and turned by itself, so the difference of two charges' printed slopes needn't be a level's. The values hold only for the printed form and its copies under the host's symmetry. Any form on an unlike site or along an unlike bond (basal instead of along c, or the reverse) wasn't strained, though it can lie close in energy and have slopes of the other sign.", "notes": [], "host_crystal": {"space_group": "P6_3mc", "a_b_c_Å": {"HSE06": [3.105, 3.105, 4.968], "DD-r²SCAN": [3.094, 3.094, 4.951], "r²SCAN": [3.107, 3.107, 4.979]}, "volume_per_atom_Å3": {"HSE06": 10.37, "DD-r²SCAN": 10.26, "r²SCAN": 10.41}, "bulk_modulus_GPa": {"HSE06": 212, "DD-r²SCAN": 220, "r²SCAN": 210}, "elastic_constants_in_HSE06_GPa": {"C11": 406, "C12": 140, "C13": 110, "C33": 381, "C44": 123, "C66": 133}, "band_gap_eV": {"HSE06": 5.62, "DD-r²SCAN": 6.79, "r²SCAN": 4.91}, "gap_under_pressure_meV_per_GPa": {"HSE06": 43.7, "DD-r²SCAN": 43.8, "r²SCAN": 42.1, "G₀W₀": 47.5}, "dipole_to_add_per_unit_charge_for_the_conduction_band_in_HSE06_eV": [12.2, 12.2, 4.4, 0.0, 0.0, 0.0]}, "states": [{"charge": 1, "net_spin_μB": 0, "structure_in_HSE06": {"point_group_within_0.1_Å": "m", "in_words": "One Hf has 4 N at 2.01 to 2.04 Å, and lies on a site of Al, which in the perfect crystal has 4 neighbours at a mean 1.89 Å. One Sc has 4 N at 2.01 to 2.10 Å, and lies 0.18 Å from a site of Al, which in the perfect crystal has 4 neighbours at a mean 1.89 Å.", "nearest_atoms_Å": ["Sc 0.81 0.47 -1.30", "Hf -0.81 -0.47 1.30", "N 0.87 0.50 0.80", "N -2.48 0.52 0.72", "N 2.48 -0.55 -1.77", "N -0.79 -2.41 0.72", "N 0.76 2.42 -1.77", "N -0.80 -0.46 3.34", "N -0.93 -0.54 -1.68"]}, "Bader_charges_and_volumes_in_HSE06": "Hf +2.37 e and 11.3 Å³; Sc +1.93 e and 8.8 Å³; the perfect host's Al +2.48 e and 3.7 Å³; the perfect host's N -2.48 e and 17.0 Å³", "elastic_dipole_eV": {"HSE06": [20.2, 20.6, 18.0, 0.0, 0.0, -0.3], "DD-r²SCAN": [21.2, 21.6, 18.5, 0.0, 0.0, -0.4], "r²SCAN": [19.9, 20.3, 18.2, 0.0, 0.1, -0.3]}, "relaxation_volume_Å3": {"HSE06": 14.7, "DD-r²SCAN": 14.8, "r²SCAN": 14.8}, "relaxation_volume_with_the_Fermi_level_at_the_conduction_band_Å3": {"HSE06": 21.7, "DD-r²SCAN": 21.8, "r²SCAN": 21.6}, "slopes_of_the_formation_energy": {"meV_per_%_of_biaxial_strain": {"(0 0 1)": {"HSE06": -304, "DD-r²SCAN": -323, "r²SCAN": -302}}, "meV_per_%_of_strain_under_uniaxial_stress": {"[1 0 0], [1 1 0]": {"HSE06": -106, "DD-r²SCAN": -113, "r²SCAN": -105}, "[0 1 0]": {"HSE06": -112, "DD-r²SCAN": -120, "r²SCAN": -112}}}}, {"charge": 0, "net_spin_μB": 1, "structure_in_HSE06": {"point_group_within_0.04_Å": "1", "in_words": "One Hf has 4 N at 2.02 to 2.10 Å, and lies on a site of Al, which in the perfect crystal has 4 neighbours at a mean 1.89 Å. One Sc has 4 N at 2.05 to 2.10 Å, and lies on a site of Al, which in the perfect crystal has 4 neighbours at a mean 1.89 Å. The largest moments, in μB, are 0.29 on Hf and 0.28 on Sc.", "nearest_atoms_Å": ["Sc 0.75 1.31 0.00", "Hf -0.75 -1.31 0.00", "N -1.04 0.56 -0.72", "N 0.87 -2.34 -0.65", "N 2.47 0.41 -0.65", "N -0.84 -1.34 2.06", "N 0.74 1.39 2.09", "N -2.51 -2.28 -0.60", "N 0.72 3.31 -0.60"]}, "Bader_charges_and_volumes_in_HSE06": "Hf +2.09 e and 12.6 Å³; Sc +1.79 e and 9.4 Å³", "elastic_dipole_eV": {"HSE06": [24.8, 22.8, 19.0, 0.0, 0.3, -1.0], "DD-r²SCAN": [25.9, 23.8, 19.9, 0.0, 0.2, -1.1], "r²SCAN": [24.3, 22.4, 19.1, 0.0, 0.3, -0.9]}, "relaxation_volume_Å3": {"HSE06": 16.6, "DD-r²SCAN": 16.7, "r²SCAN": 16.6}, "slopes_of_the_formation_energy": {"meV_per_%_of_biaxial_strain": {"(0 0 1)": {"HSE06": -366, "DD-r²SCAN": -385, "r²SCAN": -362}}, "meV_per_%_of_strain_under_uniaxial_stress": {"[1 0 0]": {"HSE06": -143, "DD-r²SCAN": -151, "r²SCAN": -141}, "[1 1 0]": {"HSE06": -113, "DD-r²SCAN": -118, "r²SCAN": -113}, "[0 1 0]": {"HSE06": -135, "DD-r²SCAN": -142, "r²SCAN": -134}}}}, {"charge": -1, "net_spin_μB": 2, "structure_in_HSE06": {"point_group_within_0.04_Å": "m", "in_words": "One Hf has 3 N at 2.06 to 2.08 Å, 1 N at 2.24 Å, 1 Sc at 2.79 Å and 2 Al at 2.90 Å, and lies 0.35 Å from a site of Al, which in the perfect crystal has 4 neighbours at a mean 1.89 Å. One Sc has 4 N at 2.08 to 2.15 Å and 1 Hf at 2.79 Å, and lies on a site of Al, which in the perfect crystal has 4 neighbours at a mean 1.89 Å. The host's other largest moves are N by 0.37 Å. The largest moments, in μB, are 0.68 on Hf and 0.50 on Sc.", "nearest_atoms_Å": ["Sc 0.75 0.43 -1.09", "Hf -0.75 -0.43 1.09", "N 1.03 0.60 1.04", "N -2.56 0.55 0.80", "N 2.48 -0.55 -1.69", "N -0.81 -2.49 0.80", "N 0.76 2.43 -1.69", "N -1.03 -0.59 -1.67", "N -0.78 -0.45 3.34", "Al -2.43 0.47 -1.09", "Al -0.81 -2.34 -1.09"]}, "Bader_charges_and_volumes_in_HSE06": "Hf +1.83 e and 13.6 Å³; Sc +1.66 e and 9.9 Å³", "elastic_dipole_eV": {"HSE06": [31.4, 31.6, 7.4, 1.7, 3.0, -0.2], "DD-r²SCAN": [33.0, 33.1, 8.2, 1.9, 3.3, -0.1], "r²SCAN": [31.0, 31.2, 7.6, 1.8, 3.0, -0.1]}, "relaxation_volume_Å3": {"HSE06": 17.0, "DD-r²SCAN": 17.2, "r²SCAN": 17.0}, "relaxation_volume_with_the_Fermi_level_at_the_conduction_band_Å3": {"HSE06": 10.0, "DD-r²SCAN": 10.2, "r²SCAN": 10.3}, "slopes_of_the_formation_energy": {"meV_per_%_of_biaxial_strain": {"(0 0 1)": {"HSE06": -587, "DD-r²SCAN": -614, "r²SCAN": -580}}, "meV_per_%_of_strain_under_uniaxial_stress": {"[1 0 0], [1 1 0]": {"HSE06": -207, "DD-r²SCAN": -218, "r²SCAN": -206}, "[0 1 0]": {"HSE06": -211, "DD-r²SCAN": -220, "r²SCAN": -209}}}}], "levels": [{"transition": "(+1/0)", "notes": ["These charges' lowest forms are different centres, on unlike sites, along unlike axes or with their parts exchanged. So this level and its shifts hold only if the defect can move from one to the other."], "above_the_valence_band_eV": {"HSE06": 4.42, "DD-r²SCAN": 4.93, "r²SCAN": 3.83}, "growth_of_its_distance_from_the_valence_band_meV_per_GPa": {"HSE06": 12, "DD-r²SCAN": 12, "r²SCAN": 11}, "growth_of_its_distance_from_the_conduction_band_meV_per_GPa": {"HSE06": 32, "DD-r²SCAN": 32, "r²SCAN": 31}}, {"transition": "(0/-1)", "notes": ["These charges' lowest forms are different centres, on unlike sites, along unlike axes or with their parts exchanged. So this level and its shifts hold only if the defect can move from one to the other."], "above_the_valence_band_eV": {"HSE06": 5.16, "DD-r²SCAN": 5.73, "r²SCAN": 4.56}, "growth_of_its_distance_from_the_valence_band_meV_per_GPa": {"HSE06": 2, "DD-r²SCAN": 3, "r²SCAN": 3}, "growth_of_its_distance_from_the_conduction_band_meV_per_GPa": {"HSE06": 42, "DD-r²SCAN": 41, "r²SCAN": 40}}], "agreement_of_the_methods": "Each of the defect's volumes and slopes has 3 methods. Of the 18 that aren't close to zero, they agree on every sign, and their range is a median 5% of the largest size. They agree on the order of the charges' volumes.", "series_in_HSE06": {"hydrostatic_pressure": {"volume_change_%": [-1.5, 0.0, 1.5], "pressure_GPa": [3.27, 0.0, -3.08], "band_gap_eV": [5.761, 5.623, 5.485], "charge_+1": {"change_in_formation_energy_meV": [297, 0, -287], "the_same_at_the_conduction_band_meV": [435, 0, -425], "mean_distance_from_Hf_to_its_4_nearest_N_Å": [2.017, 2.023, 2.03], "mean_distance_from_Sc_to_its_4_nearest_N_Å": [2.035, 2.044, 2.052]}, "charge_0": {"change_in_formation_energy_meV": [335, 0, -325], "mean_distance_from_Hf_to_its_4_nearest_N_Å": [2.045, 2.052, 2.059], "mean_distance_from_Sc_to_its_4_nearest_N_Å": [2.067, 2.077, 2.086]}, "charge_-1": {"change_in_formation_energy_meV": [339, 0, -333], "mean_distance_from_Hf_to_its_4_nearest_N_Å": [2.11, 2.117, 2.124], "mean_distance_from_Sc_to_its_4_nearest_N_Å": [2.103, 2.113, 2.124]}, "(+1/0)_between_different_centres_above_the_valence_band_eV": [4.454, 4.416, 4.378], "(0/-1)_between_different_centres_above_the_valence_band_eV": [5.159, 5.156, 5.148]}, "biaxial_strain_on_(0 0 1)": {"strain_%": [-2.0, -1.0, 0.0, 1.0, 2.0], "stress_GPa": [-10.51, -5.05, 0.0, 4.65, 8.92], "volume_change_per_unit_strain": 1.42, "band_gap_eV": [6.014, 5.84, 5.623, 5.405, 5.189], "rise_of_the_valence_top_beyond_its_mean_slope_meV": [28, -2, 0, -4, -15], "charge_+1": {"change_in_formation_energy_meV": [610, 296, 0, -310, -631], "the_same_at_the_conduction_band_meV": [1001, 513, 0, -528, -1064], "mean_distance_from_Hf_to_its_4_nearest_N_Å": [2.006, 2.014, 2.023, 2.033, 2.042], "mean_distance_from_Sc_to_its_4_nearest_N_Å": [2.021, 2.032, 2.044, 2.056, 2.069]}, "charge_0": {"change_in_formation_energy_meV": [701, 359, 0, -373, -758], "mean_distance_from_Hf_to_its_4_nearest_N_Å": [2.038, 2.045, 2.052, 2.06, 2.069], "mean_distance_from_Sc_to_its_4_nearest_N_Å": [2.058, 2.067, 2.077, 2.087, 2.099]}, "charge_-1": {"change_in_formation_energy_meV": [1130, 587, 0, -583, -1155], "mean_distance_from_Hf_to_its_4_nearest_N_Å": [2.087, 2.103, 2.117, 2.13, 2.142], "mean_distance_from_Sc_to_its_4_nearest_N_Å": [2.091, 2.101, 2.113, 2.127, 2.142]}, "(+1/0)_between_different_centres_above_the_valence_band_eV": [4.507, 4.479, 4.416, 4.353, 4.289], "(0/-1)_between_different_centres_above_the_valence_band_eV": [5.585, 5.384, 5.156, 4.946, 4.759]}, "uniaxial_stress_along_[1 0 0]_unless_another_is_named": {"strain_%": [-1.0, 0.0, 1.0], "stress_GPa": [-3.53, 0.0, 3.35], "volume_change_per_unit_strain": 0.51, "band_gap_eV": [5.698, 5.623, 5.544], "charge_+1": {"direction": ["[1 0 0]", null, "[0 1 0]"], "change_in_formation_energy_meV": [101, 0, -116], "the_same_at_the_conduction_band_meV": [177, 0, -195], "mean_distance_from_Hf_to_its_4_nearest_N_Å": [2.02, 2.023, 2.027], "mean_distance_from_Sc_to_its_4_nearest_N_Å": [2.04, 2.044, 2.048]}, "charge_0": {"direction": ["[1 1 0]", null, "[1 0 0]"], "change_in_formation_energy_meV": [109, 0, -146], "mean_distance_from_Hf_to_its_4_nearest_N_Å": [2.05, 2.052, 2.056], "mean_distance_from_Sc_to_its_4_nearest_N_Å": [2.074, 2.077, 2.081]}, "charge_-1": {"direction": ["[1 0 0]", null, "[0 1 0]"], "change_in_formation_energy_meV": [204, 0, -214], "mean_distance_from_Hf_to_its_4_nearest_N_Å": [2.113, 2.117, 2.122], "mean_distance_from_Sc_to_its_4_nearest_N_Å": [2.109, 2.113, 2.119]}, "(+1/0)_between_different_centres_above_the_valence_band_eV": [4.424, 4.416, 4.387], "(0/-1)_between_different_centres_above_the_valence_band_eV": [5.25, 5.156, 5.087]}}, "run_times": ["HSE06 relaxation and search for lower states of the perfect supercell, in the DFT code (300 atoms): 30 s on one H100.", "HSE06 relaxation and search for lower states, in the DFT code, 3 runs (300 atoms): 41 to 43 s each on one H100.", "HSE06 relaxations and searches for lower states under strain of the perfect supercell, in the DFT code, 5 runs (300 atoms): 50 to 97 s each on one H200.", "HSE06 relaxations and searches for lower states under strain, in the DFT code, 3 runs (300 atoms): 201 to 273 s each on one H100.", "DD-r²SCAN relaxation and search for lower states of the perfect supercell, in the DFT code (300 atoms): 43 s on one H200.", "DD-r²SCAN relaxation and search for lower states, in the DFT code, 3 runs (300 atoms): 53 to 85 s each on one H100.", "r²SCAN relaxation and search for lower states of the perfect supercell, in the DFT code (300 atoms): 66 s on 16 vCPUs (AMD EPYC).", "r²SCAN relaxation and search for lower states, in the DFT code, 3 runs (300 atoms): 197 to 280 s each on 16 vCPUs (AMD EPYC 9755, Intel Xeon Platinum 8488C)."]}